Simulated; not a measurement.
{"property": "nucleation of a metal on a surface: a small cluster, flat against heaped", "metal": "Ta", "atoms": 4, "substrate": "W(110)", "series": ["Ta clusters on W(110), by the number of atoms", "Clusters of 4 atoms on W(110), by the metal", "Clusters of 4 Ta atoms, by the substrate"], "slab": "The slab was cut from the bulk crystal, and its lowest 48 atoms are held. Its cell has 96 atoms.", "method": "Plane-wave PAW DFT, with a dipole correction, a 3×3 k-mesh and 0.15 eV of Gaussian smearing, from which the energies are extrapolated to none. r²SCAN+rVV10 (cutoff 450 eV) chose the structures. RPBE (420 eV) and PBEsol (420 eV) relaxed those again wherever they give a value, with no wider search. Each of these has its own lattice constant. In the DFT code each final energy had a search for lower electronic states with collinear spins, which doesn't try every magnetic order. There is no spin–orbit, zero-point or thermal term, and no vibrations were calculated. The free atom is in each method's lowest state, which needn't be the real atom's.", "search": "The learned potentials PET-MAD-S v1.6.0 and PET-OMat-S v1.0.0 (with D3) relaxed 200 random, grown and altered starts, and any that split or came within 4.3 Å of its periodic image was dropped. r²SCAN+rVV10 at 450 eV on a 2×2 k-mesh shifted off Γ began to relax 7 of their low structures, and went on with 2, of which 2 had the full settings. A potential also chose some of the relaxations' steps, but every structure here ends on DFT's own forces (at most 0.06 eV/Å, or 0.08 in the other relaxed methods).", "definitions": "A cluster is heaped if an atom sits on top of others, or stands over 1.2 Å above one and clearly further from the slab, so an upright one counts. Any other is called flat, and can be tilted, puckered or even three-dimensional. Either may be a saddle. One under which a bond of the slab has parted counts apart, as reacted. Reactions, alloying and defects weren't searched for. But for their difference, the energies are of the lower of flat and heaped, and a positive binding is a gain.", "known_errors": "This method missed our own marks against measurements. In r²SCAN+rVV10, dimers' binding on metals had a median error of 47% (0.09 eV; always guessing the measured median gives 34%), too strong in 6 of 14, with the right sign in 10 of 11 changes over 0.1 eV. Lone atoms' binding, nearly all on metals, had a median error of 26% (0.53 eV; always guessing the measured median gives 15%), too strong in 21 of 26, with the right sign in 48 of 62 changes over 0.1 eV. Whether the flat cluster of six is the lower gave the observed wetting in 50 of 59 pairs, and wrongly said 'wets' in 9 and 'does not wet' in 0, while guessing that metals alone are wetted gets 50. No nitride, silica or passivated face was among these. A search of twice the effort from another seed, on 25 random pairs of this sort, ended over 0.1 eV lower for 8 of 129 structures and as much higher for 1 (by at most 1.2 eV, or 11% of that one's binding against free atoms). It found 6 forms that the first hadn't, and missed 3. With a denser mesh (and a metal one layer thicker) or a wider sheet, the binding per atom of 12 clusters of four against free atoms moved by at most 0.09 eV (2%). Heaped less flat moved by at most 0.11 eV (10% of its mean size), but for one case whose new search missed the lowest heap, by 2.0 eV.", "energies_eV": {"heaped less flat, for the whole cluster (positive if flat is lower)": {"r²SCAN+rVV10": 3.01, "RPBE": 2.66, "PBEsol": 2.92}, "binding per atom, against lone adatoms": {"r²SCAN+rVV10": 0.53, "RPBE": 0.46, "PBEsol": 0.58}, "binding of the last atom, against a lone adatom": {"r²SCAN+rVV10": 0.85, "RPBE": 0.78, "PBEsol": 0.98}, "energy per atom over the bulk metal": {"r²SCAN+rVV10": 0.39, "RPBE": 0.32, "PBEsol": 0.41}, "binding per atom, against free atoms": {"r²SCAN+rVV10": 7.92, "RPBE": 7.15, "PBEsol": 8.52}, "binding against two clusters, of 2 and 2 atoms": {"r²SCAN+rVV10": 1.26, "RPBE": 1.12, "PBEsol": 1.36}}, "agreement_on_the_sign": {"heaped less flat, for the whole cluster (positive if flat is lower)": "all 3 methods agree", "binding per atom, against lone adatoms": "all 3 methods agree"}, "structures_in_r²SCAN+rVV10": {"surface_cell_ang": [[10.95, -7.74], [7.3, 10.33]], "flat": {"shape": "planar", "raised_atoms": 0, "distances_between_neighbours_ang": [2.75, 2.75, 2.75, 2.75, 2.95], "each_atom's_nearest_in_the_slab_ang": ["W 2.58, W 2.58", "W 2.59, W 2.73", "W 2.58, W 2.58", "W 2.59, W 2.73"], "heights_over_the_clean_slab's_highest_atom_but_H_ang": [2.08, 2.14, 2.08, 2.14], "largest_move_of_a_slab_atom_but_H_ang": 0.07, "bader_charge_e": 0.85, "atoms'_Hirshfeld_moments_muB": [0.0, 0.0, 0.0, 0.0], "moment_of_the_cell_muB": 0.0, "work_function_eV": 4.0, "binding_within_the_cluster_lifted_off_and_frozen_eV": 11.99, "binding_of_that_frozen_cluster_to_the_slab_eV": 19.68, "distance_to_its_periodic_image_ang": 8.8, "atoms_from_its_middle_ang": ["Ta 1.90 -1.34 -0.03", "Ta -0.85 -1.20 0.03", "Ta -1.90 1.34 -0.03", "Ta 0.85 1.20 0.03"], "nearest_slab_atoms_ang": ["W -2.75 -0.01 -2.05", "W 0.90 -2.60 -2.05", "W 2.75 0.01 -2.05", "W -0.90 2.60 -2.05", "W 0.00 0.00 -2.10", "W 1.84 2.60 -2.10", "W -1.84 -2.60 -2.10", "W -3.67 2.60 -2.07", "W 3.67 -2.60 -2.07"]}, "heaped": {"shape": "three-dimensional", "raised_atoms": 1, "distances_between_neighbours_ang": [2.56, 2.56, 2.57, 2.93, 2.93, 3.0], "each_atom's_nearest_in_the_slab_ang": ["W 2.59, W 2.72, W 2.93", "W 4.14", "W 2.68, W 2.68, W 2.82", "W 2.59, W 2.72, W 2.93"], "heights_over_the_clean_slab's_highest_atom_but_H_ang": [2.11, 4.05, 2.18, 2.11], "largest_move_of_a_slab_atom_but_H_ang": 0.08, "bader_charge_e": 1.02, "atoms'_Hirshfeld_moments_muB": [0.1, 1.1, 0.0, 0.1], "moment_of_the_cell_muB": 1.3, "work_function_eV": 4.13, "binding_within_the_cluster_lifted_off_and_frozen_eV": 14.06, "binding_of_that_frozen_cluster_to_the_slab_eV": 14.61, "distance_to_its_periodic_image_ang": 9.6, "atoms_from_its_middle_ang": ["Ta 0.20 1.70 -0.50", "Ta -0.05 0.04 1.44", "Ta 1.39 -0.98 -0.44", "Ta -1.53 -0.76 -0.50"], "nearest_slab_atoms_ang": ["W -0.77 0.54 -2.61", "W 0.12 -2.07 -2.54", "W 1.99 0.57 -2.54", "W -2.63 -2.07 -2.61", "W 1.07 3.17 -2.61", "W 2.89 -2.05 -2.56", "W -1.67 3.13 -2.56", "W -3.51 0.53 -2.56"]}}, "lone_adatom": {"binding_against_the_free_atom_eV": {"r²SCAN+rVV10": 7.39, "RPBE": 6.69, "PBEsol": 7.94}, "in_r²SCAN+rVV10": {"each_atom's_nearest_in_the_slab_ang": ["W 2.52, W 2.52, W 2.84, W 2.84"], "heights_over_the_clean_slab's_highest_atom_but_H_ang": [1.92], "largest_move_of_a_slab_atom_but_H_ang": 0.12, "bader_charge_e": 0.31, "atoms'_Hirshfeld_moments_muB": [0.0], "moment_of_the_cell_muB": 0.0, "work_function_eV": 4.53}}, "free_atom's_unpaired_electrons": {"r²SCAN+rVV10": 3.0, "RPBE": 3.0, "PBEsol": 3.0}, "bulk_metal_cohesive_energy_eV": {"r²SCAN+rVV10": 8.31, "RPBE": 7.48, "PBEsol": 8.93}, "clean_slab_in_r²SCAN+rVV10": {"work_function_eV": 4.98}, "other_runs": "Those of the lone adatom, the clean slab and the other references are in this pair's record of two atoms, and each smaller cluster's in its own.", "run_times": ["search for a cluster's structures on the learned potential PET-MAD-S v1.6.0 (100 atoms): 287 s on 8 vCPUs (Intel Xeon).", "search for a cluster's structures on the learned potential PET-OMat-S v1.0.0 (100 atoms): 272 s on 8 vCPUs (AMD EPYC).", "r²SCAN+rVV10 points of a first look at a cluster (first steps chosen on PET-MAD-S v1.6.0, corrected to them), in the DFT code, 5 runs (100 atoms): 232 to 333 s each on 8 vCPUs (AMD EPYC).", "r²SCAN+rVV10 points of a first look at a cluster (first steps chosen on PET-OMat-S v1.0.0, corrected to them), in the DFT code, 2 runs (100 atoms): 264 to 293 s each on 8 vCPUs (AMD EPYC).", "r²SCAN+rVV10 points that relax a cluster (first steps chosen on PET-OMat-S v1.0.0, corrected to them), in the DFT code (100 atoms): 377 s on 8 vCPUs (AMD EPYC).", "r²SCAN+rVV10 points that relax a cluster, with the search for lower states (first steps chosen on PET-OMat-S v1.0.0, corrected to them), in the DFT code, 2 runs (100 atoms): 1,556 to 2,339 s each on 32 vCPUs (AMD EPYC).", "RPBE points that relax a cluster, with the search for lower states (first steps chosen on PET-OMat-S v1.0.0, corrected to them), in the DFT code, 2 runs (100 atoms): 406 to 1,011 s each on 32 vCPUs (AMD EPYC).", "PBEsol points that relax a cluster, with the search for lower states (first steps chosen on PET-OMat-S v1.0.0, corrected to them), in the DFT code, 2 runs (100 atoms): 367 to 840 s each on 32 vCPUs (AMD EPYC).", "r²SCAN+rVV10 single points of a cluster lifted off its slab, with the search for lower states, in the DFT code, 2 runs (4 atoms): 373 to 443 s each on 8 vCPUs (AMD EPYC)."]}